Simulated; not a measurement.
{"material": "Fddd BaAu₂P₄(001) on P4₂/nmc ZrO₂(100)", "family": "junctions of semiconductors and insulators", "design": {"substrate": "ZrO2 P4_2/nmc", "film": "BaAu2P4", "fit": 1}, "method": "One abrupt interface between two stoichiometric slabs in vacuum, at 0 K, with the film strained to the substrate. Indices are on the axes of each space group's standard setting. Each crystal was relaxed beforehand in r²SCAN+rVV10 in VASP. The learned potential PET-MAD ranked its faces and endings, and with D3 chose the arrangement, and but for magnetic metals and some other magnets set the film's thinning and inner displacements and each slab's far face, which DFT holds as they are. r²SCAN+rVV10 in our DFT code (PAW, 480 eV, dipole correction) relaxed up to 6 Å on each side of the interface, and the same atoms of each slab alone, for up to three pairs of endings. The values are those of the pair with the highest work of separation less the cost of its two cuts, which is the potential's less what the bare slabs gain in DFT. A further search with PET-MAD and D3 then tried BaAu₂P₄(001) with another cut, which needs a doubled cell. Its best pair of endings was relaxed in the same way, with its next if that was within 0.5 J/m², unless the potential put them over 1.5 J/m² behind the first search's best. They're ranked against single points of the first search's leading pair on that build, whose relaxed bare substrate they use where they share it. In that ranking the cuts' costs are from the bare slabs' DFT energies, with the potential's allowance for one face of a slab having relaxed more than the other. Any lead of under 0.4 J/m² then counts as a tie. Band edges are those of the unstrained bulk crystals in HSE06, plus any spin–orbit shift, lined up by the atoms' potentials in each slab's middle, and followed to the interface along any field there. The spin–orbit shifts of ZrO₂ and BaAu₂P₄ are from r²SCAN in VASP.", "check_against_measurements": {"summary": "The valence offsets were compared with published measurements on 103 pairs, whatever face was measured, and the conduction offsets on 40, many of them derived from measured gaps. They were 0.91 and 0.93 eV off (root mean square). Half of the valence offsets were within 0.38 eV, but 19 missed by over 1 eV, and the worst by 3.9 eV. Sorted afterwards, those with a face that is said to be made neutral by a partly filled plane, or with a warning of a field, did no better than predicting no change, and those with a gap of over 6 eV were about 1.2 eV off. The work and the dipole are unchecked. About a fifth of the library was added after this comparison: most of its magnets, ordered alloys and semimetals, every crystal of over 24 atoms, and those with Pr, Nd or a noble gas.", "properties": {"valence offset": {"bar": "missed, with a mean error in a change of 0.92 eV, against a bar of 0.35 and 1.76 for predicting no change", "least_change_taken_as_resolved": "0.95 eV"}, "conduction offset": {"bar": "missed, with a mean error in a change of 0.70 eV, against a bar of 0.35 and 1.42 for predicting no change", "least_change_taken_as_resolved": "0.95 eV"}}}, "known_limit": "Our DFT code often warns that a k-mesh, which is shifted off Γ, lacks the crystal's symmetry. For 107 bulk crystals with that warning, the HSE06 gaps were within 0.1 eV of VASP's. Its effect on the slabs is untested.", "warnings": ["Nothing tests how far the two crystals would react in time, or whether this interface could be grown. Other faces, endings or oxygen contents can give very different values."], "caution": "Some of these results are doubtful; see the notes after them.", "substrate": {"formula": "ZrO2", "space_group": "P4_2/nmc", "lattice_lengths_A": [3.596, 3.596, 5.201], "face": "(100)", "cells_in_the_ending": 1, "outer_planes_before_relaxing": "ZrO₂, ZrO₂ at 1.8 Å", "on_the_relaxed_bare_face": "each element's outermost atom lies at a depth of 0.0 Å for O and 0.3 Å for Zr", "hse06_gap_eV": 5.69, "r2scan_rvv10_gap_without_spin_orbit_coupling_eV": 4.58, "spin_orbit_coupling_included": true, "bare_ionisation_energy_eV": 7.08, "bare_electron_affinity_eV": 1.39}, "film": {"formula": "BaAu2P4", "space_group": "Fddd", "lattice_lengths_A": [6.518, 8.895, 21.862], "face": "(001)", "cells_in_the_ending": 2, "outer_planes_before_relaxing": "Ba, Au₂P₄ at 1.8 Å", "on_the_relaxed_bare_face": "each element's outermost atom lies at a depth of 0.0 Å for Ba, 1.0 Å for P and 1.2 Å for Au", "note": "The lattice lengths are the unstrained crystal's, and the bare levels the strained film's.", "hse06_gap_eV": 0.75, "r2scan_rvv10_gap_without_spin_orbit_coupling_eV": 0.48, "spin_orbit_coupling_included": true, "bare_ionisation_energy_eV": 2.54, "bare_electron_affinity_eV": 1.79}, "fit": "2 cells of BaAu₂P₄(001) on 3 of ZrO₂(100), with [100] along [011], in 56.1 Å² and 169 atoms; the film is strained by +0.1% and −3.3% in the plane and +2.5% along its normal", "values": {"valence_offset_eV": 3.6, "conduction_offset_eV": -1.34, "work_of_separation_J_per_m2": 0.85, "shortest_distance_across_A": 2.61, "interface_dipole_eV": -0.94, "alignment": "straddling (type I), with the lower conduction edge in BaAu₂P₄ and the higher valence edge in BaAu₂P₄"}, "standard_errors": {"work_of_separation_J_per_m2": 0.03, "valence_offset_eV": 0.4, "conduction_offset_eV": 0.4, "interface_dipole_eV": 0.87, "shortest_distance_across_A": 0.48}, "definitions": {"valence_offset_eV": "The film's valence edge less the substrate's.", "conduction_offset_eV": "The film's conduction edge less the substrate's.", "work_of_separation_J_per_m2": "The energy to part the interface into two relaxed slabs, with the film still strained.", "shortest_distance_across_A": "The shortest distance between an atom of the substrate and one of the film.", "interface_dipole_eV": "How far joining raises the film's levels against the substrate's, from where a common vacuum level puts them.", "standard_errors": "Rough allowances for tied endings, a field in a slab, charge in r²SCAN's bands or a semimetal's gap on the k-mesh. They aren't statistical, and leave out the method's own error."}, "search": ["the learned potential PET-MAD, with D3's dispersion, relaxed 32 placings in its first search and 32 more in its further one, and has a work of separation of 0.95 J/m² for the reported placing", "ZrO₂ ends, before relaxing and in one cell of its face, in ZrO₂, ZrO₂ at 1.8 Å", "BaAu₂P₄(001) is made neutral by a partly filled outer plane, and ends, before relaxing and in 2 cells of its face, in Ba, Au₂P₄ at 1.8 Å"], "other_endings": ["in the same functional, on the earlier build, with BaAu₂P₄ ending in AuP₂, Ba at 1.9 Å (in 1 cell of its face), which ranks 0.35 J/m² behind: valence offset +2.79 eV, conduction offset −2.14 eV, dipole +0.80 eV and work of separation 0.91 J/m², with a bare ionisation energy of 5.11 eV for BaAu₂P₄ and P–O nearest across (its joined cell's furthest atom, of P, moved 1.23 Å; less sure, for next to no gap in the joined cell, states deep in a bare slab's gap and a rearranged joined cell)"], "bonding": "shortest distance across 2.61 Å (Ba–O, the film's atom first); contacts within 1.17 times their covalent radii and 0.7 Å of both atoms' shortest: Ba–O 7.1 per nm² at 2.61–3.01 Å, P–Zr 1.8 per nm² at 2.97 Å, Au–Zr 3.6 per nm² at 3.51–3.60 Å", "structure": {"cell_A": [[3.596, 5.201, 0.0], [-7.192, 5.201, 0.0], [0.0, 0.0, 60.48]], "symbols": "Zr O O Zr O O Zr O O Zr O O Zr O O Zr O O Zr O O Zr O O Zr O O Zr O O Zr O O Zr O O Zr O O Zr O O Zr O O Zr O O Zr O O Zr O O Zr O O Zr O O Zr O O Zr O O Zr O O Zr O O Zr O O Zr O O Zr O O Zr O O Zr O O Zr O O Zr O O Zr O O Zr O O Ba P P P P Au Au Au Au P P P P Ba Ba P P P P Au Au Au Au P P P P Ba Ba P P P P Au Au Au Au P P P P Ba Ba P P P P Au Au Au Au P P P P Ba Ba P P P P Au Au Au Au P P P P Ba", "substrate_atoms": 99, "positions_from_the_learned_potential_A": [[-3.6, 7.31, 7.21], [-1.8, 6.18, 6.87], [-1.8, 8.63, 6.93], [-1.8, 4.76, 8.48], [-3.59, 5.95, 8.73], [-3.6, 8.59, 8.76], [-3.59, 7.75, 10.7], [-1.8, 6.8, 10.7], [-5.4, 4.19, 10.54], [-1.8, 5.2, 12.38], [-3.6, 6.24, 12.38], [-3.6, 8.84, 12.38], [-3.6, 7.8, 14.18], [-1.8, 6.76, 14.18], [-5.39, 4.16, 14.18], [-1.8, 5.2, 15.98], [-3.6, 6.24, 15.98], [-3.6, 8.84, 15.98], [-3.6, 7.8, 17.78], [-1.8, 6.76, 17.78], [-5.39, 4.16, 17.78], [-1.8, 5.2, 19.57], [-3.6, 6.24, 19.57], [-3.6, 8.84, 19.57], [-3.57, 7.74, 21.25], [-1.77, 6.75, 21.44], [-5.36, 4.18, 21.41], [-1.79, 5.04, 23.36], [-3.65, 6.04, 23.25], [-3.6, 8.69, 23.09], [-3.63, 7.48, 24.75], [-1.76, 6.55, 24.95], [-2.31, 9.06, 25.17], [-0.0, 2.11, 7.21], [-5.39, 6.18, 6.87], [1.8, 3.43, 6.93], [-5.39, 4.76, 8.48], [0.0, 0.75, 8.73], [-0.0, 3.39, 8.76], [0.0, 2.55, 10.7], [-5.39, 6.8, 10.7], [1.8, 4.19, 10.54], [-5.39, 5.2, 12.38], [0.0, 1.04, 12.38], [0.0, 3.64, 12.38], [0.0, 2.6, 14.18], [-5.39, 6.76, 14.18], [1.8, 4.16, 14.18], [-5.39, 5.2, 15.98], [0.0, 1.04, 15.98], [0.0, 3.64, 15.98], [0.0, 2.6, 17.78], [-5.39, 6.76, 17.78], [1.8, 4.16, 17.78], [-5.39, 5.2, 19.57], [0.0, 1.04, 19.57], [0.0, 3.64, 19.57], [0.02, 2.51, 21.26], [-5.37, 6.8, 21.24], [1.84, 4.18, 21.36], [-5.46, 4.88, 23.48], [0.06, 0.96, 23.13], [0.03, 3.6, 23.04], [0.07, 2.5, 24.67], [-5.48, 6.45, 25.07], [1.83, 3.75, 24.93], [-0.0, 7.31, 7.21], [1.8, 6.18, 6.87], [-1.8, 3.43, 6.93], [1.8, 4.76, 8.48], [0.0, 5.95, 8.73], [-3.6, 3.39, 8.76], [0.0, 7.75, 10.7], [-1.8, 1.6, 10.7], [-1.8, 4.19, 10.54], [1.8, 5.2, 12.38], [0.0, 6.24, 12.38], [-3.6, 3.64, 12.38], [-3.6, 2.6, 14.18], [-1.8, 1.56, 14.18], [-1.8, 4.16, 14.18], [1.8, 5.2, 15.98], [0.0, 6.24, 15.98], [-3.6, 3.64, 15.98], [-3.6, 2.6, 17.78], [-1.8, 1.56, 17.78], [-1.8, 4.16, 17.78], [1.8, 5.2, 19.57], [0.0, 6.24, 19.57], [-3.6, 3.64, 19.57], [-3.6, 2.63, 21.33], [-1.81, 1.57, 21.39], [-1.93, 4.19, 21.43], [1.89, 5.0, 23.24], [0.09, 6.07, 23.33], [-3.75, 3.46, 23.34], [0.19, 7.4, 24.91], [-1.6, 1.21, 25.03], [-1.74, 3.71, 24.93], [-2.88, 7.7, 53.61], [-4.11, 4.16, 52.41], [-5.24, 6.03, 52.41], [1.32, 4.19, 52.59], [0.12, 6.0, 52.58], [-1.92, 4.91, 52.37], [3.36, 5.28, 52.37], [-1.08, 2.5, 50.68], [-2.87, 7.7, 50.35], [-4.32, 3.37, 50.35], [-5.03, 6.81, 50.36], [1.02, 3.48, 50.5], [0.42, 6.7, 50.5], [-1.92, 5.03, 48.66], [3.36, 5.15, 48.66], [-4.51, 7.44, 46.93], [-1.24, 7.96, 46.93], [-2.71, 2.24, 46.93], [0.56, 2.76, 46.93], [0.72, 5.1, 46.75], [-4.67, 5.1, 46.75], [-1.97, 5.1, 45.03], [3.42, 5.1, 45.03], [-3.94, 7.96, 44.85], [-1.81, 7.44, 44.85], [-2.14, 2.76, 44.85], [-0.01, 2.24, 44.85], [0.72, 5.1, 43.1], [-4.67, 5.1, 43.1], [-2.31, 6.76, 41.33], [-3.44, 8.64, 41.33], [-0.51, 1.55, 41.33], [-1.64, 3.44, 41.33], [-0.18, 7.7, 41.19], [1.62, 2.5, 41.19], [0.72, 5.1, 39.38], [-4.67, 5.1, 39.38], [-2.54, 6.04, 39.24], [-3.2, 9.35, 39.24], [-0.74, 0.84, 39.24], [-1.41, 4.15, 39.24], [-0.18, 7.7, 37.48], [1.62, 2.5, 37.48], [-6.31, 4.84, 35.72], [-3.04, 5.36, 35.72], [-0.91, 4.84, 35.72], [2.36, 5.36, 35.72], [-1.08, 2.5, 35.55], [-2.87, 7.7, 35.55], [-0.18, 7.7, 33.82], [1.62, 2.5, 33.82], [-5.74, 5.36, 33.65], [-3.61, 4.84, 33.65], [-0.34, 5.36, 33.65], [1.78, 4.84, 33.65], [-1.15, 2.58, 31.87], [-2.82, 7.63, 31.91], [-4.09, 4.13, 30.2], [-5.24, 6.01, 30.33], [1.24, 4.25, 30.16], [0.1, 6.11, 29.92], [-2.0, 5.12, 29.85], [3.4, 5.11, 30.27], [-1.16, 2.77, 28.07], [-2.86, 7.52, 28.22], [-4.47, 3.54, 28.1], [-5.01, 6.71, 28.26], [1.05, 3.37, 28.16], [0.35, 6.98, 27.88], [3.38, 5.08, 26.89]], "relaxed_positions_A": [[-3.6, 7.31, 7.21], [-1.8, 6.18, 6.87], [-1.8, 8.63, 6.93], [-1.8, 4.76, 8.48], [-3.59, 5.95, 8.73], [-3.6, 8.59, 8.76], [-3.59, 7.75, 10.7], [-1.8, 6.8, 10.7], [-5.4, 4.19, 10.54], [-1.8, 5.2, 12.38], [-3.6, 6.24, 12.38], [-3.6, 8.84, 12.38], [-3.6, 7.8, 14.18], [-1.8, 6.76, 14.18], [-5.39, 4.16, 14.18], [-1.8, 5.2, 15.98], [-3.6, 6.24, 15.98], [-3.6, 8.84, 15.98], [-3.6, 7.8, 17.78], [-1.8, 6.76, 17.78], [-5.39, 4.16, 17.78], [-1.8, 5.2, 19.57], [-3.6, 6.24, 19.57], [-3.6, 8.84, 19.57], [-3.58, 7.75, 21.27], [-1.77, 6.76, 21.4], [-5.36, 4.19, 21.4], [-1.79, 5.04, 23.37], [-3.65, 6.07, 23.21], [-3.6, 8.7, 23.1], [-3.62, 7.48, 24.75], [-1.76, 6.54, 24.93], [-2.3, 9.06, 25.15], [-0.0, 2.11, 7.21], [-5.39, 6.18, 6.87], [1.8, 3.43, 6.93], [-5.39, 4.76, 8.48], [0.0, 0.75, 8.73], [-0.0, 3.39, 8.76], [0.0, 2.55, 10.7], [-5.39, 6.8, 10.7], [1.8, 4.19, 10.54], [-5.39, 5.2, 12.38], [0.0, 1.04, 12.38], [0.0, 3.64, 12.38], [0.0, 2.6, 14.18], [-5.39, 6.76, 14.18], [1.8, 4.16, 14.18], [-5.39, 5.2, 15.98], [0.0, 1.04, 15.98], [0.0, 3.64, 15.98], [0.0, 2.6, 17.78], [-5.39, 6.76, 17.78], [1.8, 4.16, 17.78], [-5.39, 5.2, 19.57], [0.0, 1.04, 19.57], [0.0, 3.64, 19.57], [0.01, 2.52, 21.27], [-5.38, 6.81, 21.22], [1.84, 4.19, 21.36], [-5.45, 4.9, 23.48], [0.05, 0.98, 23.12], [0.04, 3.62, 23.06], [0.07, 2.5, 24.68], [-5.46, 6.44, 25.04], [1.83, 3.76, 24.93], [-0.0, 7.31, 7.21], [1.8, 6.18, 6.87], [-1.8, 3.43, 6.93], [1.8, 4.76, 8.48], [0.0, 5.95, 8.73], [-3.6, 3.39, 8.76], [0.0, 7.75, 10.7], [-1.8, 1.6, 10.7], [-1.8, 4.19, 10.54], [1.8, 5.2, 12.38], [0.0, 6.24, 12.38], [-3.6, 3.64, 12.38], [-3.6, 2.6, 14.18], [-1.8, 1.56, 14.18], [-1.8, 4.16, 14.18], [1.8, 5.2, 15.98], [0.0, 6.24, 15.98], [-3.6, 3.64, 15.98], [-3.6, 2.6, 17.78], [-1.8, 1.56, 17.78], [-1.8, 4.16, 17.78], [1.8, 5.2, 19.57], [0.0, 6.24, 19.57], [-3.6, 3.64, 19.57], [-3.61, 2.63, 21.36], [-1.82, 1.59, 21.35], [-1.91, 4.19, 21.43], [1.88, 5.01, 23.26], [0.09, 6.11, 23.3], [-3.74, 3.49, 23.35], [0.2, 7.42, 24.93], [-1.61, 1.21, 25.02], [-1.73, 3.72, 24.93], [-2.87, 7.71, 53.61], [-4.1, 4.18, 52.41], [-5.24, 6.04, 52.41], [1.32, 4.2, 52.59], [0.12, 6.02, 52.58], [-1.92, 4.93, 52.37], [3.37, 5.3, 52.37], [-1.07, 2.51, 50.69], [-2.87, 7.71, 50.35], [-4.31, 3.39, 50.36], [-5.02, 6.83, 50.36], [1.03, 3.5, 50.51], [0.43, 6.72, 50.5], [-1.92, 5.05, 48.66], [3.37, 5.17, 48.67], [-4.5, 7.46, 46.93], [-1.24, 7.97, 46.93], [-2.71, 2.25, 46.93], [0.56, 2.77, 46.93], [0.73, 5.11, 46.75], [-4.67, 5.11, 46.75], [-1.97, 5.11, 45.03], [3.42, 5.11, 45.03], [-3.93, 7.97, 44.86], [-1.81, 7.46, 44.86], [-2.13, 2.77, 44.86], [-0.01, 2.25, 44.86], [0.73, 5.11, 43.1], [-4.67, 5.11, 43.1], [-2.3, 6.77, 41.33], [-3.44, 8.66, 41.33], [-0.5, 1.57, 41.33], [-1.64, 3.46, 41.33], [-0.17, 7.71, 41.2], [1.63, 2.51, 41.2], [0.73, 5.11, 39.38], [-4.67, 5.11, 39.38], [-2.54, 6.06, 39.25], [-3.2, 9.37, 39.25], [-0.74, 0.85, 39.25], [-1.4, 4.17, 39.25], [-0.17, 7.71, 37.48], [1.63, 2.51, 37.48], [-6.3, 4.86, 35.72], [-3.03, 5.37, 35.72], [-0.91, 4.86, 35.72], [2.36, 5.37, 35.72], [-1.07, 2.51, 35.55], [-2.87, 7.71, 35.55], [-0.17, 7.71, 33.82], [1.63, 2.51, 33.82], [-5.73, 5.37, 33.65], [-3.6, 4.85, 33.65], [-0.34, 5.37, 33.65], [1.79, 4.85, 33.65], [-1.15, 2.61, 31.86], [-2.8, 7.63, 31.91], [-4.09, 4.13, 30.14], [-5.21, 6.02, 30.31], [1.25, 4.26, 30.21], [0.11, 6.11, 29.92], [-1.99, 5.12, 29.84], [3.42, 5.12, 30.25], [-1.12, 2.76, 28.07], [-2.86, 7.5, 28.17], [-4.45, 3.52, 28.02], [-5.02, 6.71, 28.23], [1.08, 3.41, 28.19], [0.38, 6.95, 27.85], [3.39, 5.08, 26.91]], "largest_force_eV_per_A": 0.023}, "notes_on_the_results": {"warnings": ["BaAu₂P₄'s bare levels, and so the dipole, are those of its partly filled plane, and may be far from a real surface's. So may the line-up, where the crystals hardly bond.", "Another arrangement ties with the reported one, so its values could have come first.", "The comparison with measurements was made on an earlier build than this pair's runs, and wasn't repeated on theirs."]}, "run_times": ["structure search with the learned potential PET-MAD and D3 (169 atoms): 352 s on 16 vCPUs (AMD EPYC).", "r²SCAN+rVV10 potentials and edges of a bulk crystal in our DFT code, 2 runs (6 to 14 atoms): 4 to 11 s each on 16 vCPUs (AMD EPYC).", "HSE06 band edges of a bulk crystal in our DFT code, 2 runs (6 to 14 atoms): 6 to 13 s each on 16 vCPUs (AMD EPYC).", "r²SCAN+rVV10 relaxation of a slab in our DFT code, 3 runs (70 to 169 atoms): 84 to 519 s each on 16 vCPUs (AMD EPYC, Intel Xeon).", "r²SCAN+rVV10 single point of a slab in our DFT code, 3 runs (70 to 169 atoms): 84 to 1,246 s each on 16 vCPUs (Intel Xeon).", "structure search with the learned potential PET-MAD and D3 (169 atoms): 431 s on 16 vCPUs (AMD EPYC).", "r²SCAN+rVV10 single point of a slab in our DFT code, 2 runs (169 atoms): 143 to 366 s each on 32 vCPUs (AMD EPYC, Intel Xeon).", "r²SCAN+rVV10 single point of a slab in our DFT code (99 atoms): 148 s on 16 vCPUs (AMD EPYC).", "r²SCAN+rVV10 single point of a slab in our DFT code, 2 runs (70 atoms): 116 to 285 s each on 8 vCPUs (AMD EPYC, Intel Xeon).", "potentials and band edges of a bulk crystal in our DFT code, in r²SCAN+rVV10, 2 runs (6 to 14 atoms): 7 to 10 s each on 16 vCPUs (AMD EPYC, Intel Xeon).", "r²SCAN+rVV10 relaxation of a slab in our DFT code (169 atoms): 417 s on 32 vCPUs (AMD EPYC).", "r²SCAN+rVV10 relaxation of a slab in our DFT code (70 atoms): 60 s on 16 vCPUs (AMD EPYC).", "energies of bare slabs, with their faces cut and relaxed, in the learned potential PET-MAD with D3 (70 atoms): 59 s on 4 vCPUs (AMD EPYC).", "HSE06 band edges of ZrO₂, at listed points and over the zone, in our DFT code (6 atoms): 6 s on 16 vCPUs (Intel Xeon).", "HSE06 band edges of BaAu₂P₄, at listed points and over the zone, in our DFT code (14 atoms): 24 s on 16 vCPUs (Intel Xeon)."]}